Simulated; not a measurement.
{"property": "nucleation of a metal on a surface: a small cluster, flat against heaped", "metal": "Rh", "atoms": 4, "substrate": "monolayer h-BN", "series": ["Rh clusters on monolayer h-BN, by the number of atoms", "Clusters of 4 atoms on monolayer h-BN, by the metal", "Clusters of 4 Rh atoms, by the substrate"], "slab": "It's one free-standing layer. Its cell has 50 atoms.", "method": "Plane-wave PAW DFT, with a dipole correction, a 2×2 k-mesh and 0.03 eV of Gaussian smearing, from which the energies are extrapolated to none. r²SCAN+rVV10 (cutoff 510 eV) chose the structures. PBEsol (510 eV) and rev-vdW-DF2 (510 eV) relaxed those again wherever they give a value, with no wider search. Each of these has its own lattice constant. HSE06+D3(BJ) (510 eV) gives single points on r²SCAN+rVV10's structures. In the DFT code each final energy had a search for lower electronic states with collinear spins, which doesn't try every magnetic order. There is no spin–orbit, zero-point or thermal term, and no vibrations were calculated. The free atom is in each method's lowest state, which needn't be the real atom's.", "search": "The learned potentials PET-MAD-S v1.6.0 and PET-OMat-S v1.0.0 (with D3) and a third one relaxed 450 random, grown and altered starts, and any that split or came within 4.3 Å of its periodic image was dropped. r²SCAN+rVV10 at 450 eV on a 1×1 k-mesh shifted off Γ began to relax 20 of their low structures, and went on with 8, of which 4 had the full settings. A potential also chose some of the relaxations' steps, but every structure here ends on DFT's own forces (at most 0.06 eV/Å, or 0.08 in the other relaxed methods).", "definitions": "A cluster is heaped if an atom sits on top of others, or stands over 1.2 Å above one and clearly further from the slab, so an upright one counts. Any other is called flat, and can be tilted, puckered or even three-dimensional. Either may be a saddle. One under which a bond of the slab has parted counts apart, as reacted. Reactions, alloying and defects weren't searched for. But for their difference, the energies are of the lower of flat and heaped, and a positive binding is a gain.", "known_errors": "This method missed our own marks against measurements. In r²SCAN+rVV10, dimers' binding on metals had a median error of 47% (0.09 eV; always guessing the measured median gives 34%), too strong in 6 of 14, with the right sign in 10 of 11 changes over 0.1 eV. Lone atoms' binding, nearly all on metals, had a median error of 26% (0.53 eV; always guessing the measured median gives 15%), too strong in 21 of 26, with the right sign in 48 of 62 changes over 0.1 eV. Whether the flat cluster of six is the lower gave the observed wetting in 50 of 59 pairs, and wrongly said 'wets' in 9 and 'does not wet' in 0, while guessing that metals alone are wetted gets 50. No nitride, silica or passivated face was among these. A search of twice the effort from another seed, on 25 random pairs of this sort, ended over 0.1 eV lower for 8 of 129 structures and as much higher for 1 (by at most 1.2 eV, or 11% of that one's binding against free atoms). It found 6 forms that the first hadn't, and missed 3. With a denser mesh (and a metal one layer thicker) or a wider sheet, the binding per atom of 12 clusters of four against free atoms moved by at most 0.09 eV (2%). Heaped less flat moved by at most 0.11 eV (10% of its mean size), but for one case whose new search missed the lowest heap, by 2.0 eV.", "energies_eV": {"heaped less flat, for the whole cluster (positive if flat is lower)": {"r²SCAN+rVV10": -0.79, "PBEsol": -1.38, "rev-vdW-DF2": -1.32, "HSE06+D3(BJ)": -0.46}, "binding per atom, against lone adatoms": {"r²SCAN+rVV10": 1.8, "PBEsol": 1.96, "rev-vdW-DF2": 1.87, "HSE06+D3(BJ)": 1.41}, "binding of the last atom, against a lone adatom": {"r²SCAN+rVV10": 3.04, "PBEsol": 3.61, "rev-vdW-DF2": 3.3}, "energy per atom over the bulk metal": {"r²SCAN+rVV10": 2.98, "PBEsol": 3.02, "rev-vdW-DF2": 2.89}, "binding per atom, against free atoms": {"r²SCAN+rVV10": 2.8, "PBEsol": 3.65, "rev-vdW-DF2": 3.22, "HSE06+D3(BJ)": 2.3}, "binding against two clusters, of 2 and 2 atoms": {"r²SCAN+rVV10": 3.75, "PBEsol": 4.01, "rev-vdW-DF2": 3.78, "HSE06+D3(BJ)": 3.19}}, "agreement_on_the_sign": {"heaped less flat, for the whole cluster (positive if flat is lower)": "all 4 methods agree", "binding per atom, against lone adatoms": "all 4 methods agree"}, "structures_in_r²SCAN+rVV10": {"surface_cell_ang": [[12.5, 0.0], [6.25, 10.82]], "flat": {"shape": "planar", "raised_atoms": 0, "distances_between_neighbours_ang": [2.55, 2.55, 2.56, 2.57, 2.59], "each_atom's_nearest_in_the_slab_ang": ["N 2.34, B 2.67", "N 2.21, B 2.42, B 2.44", "N 2.34, B 2.68, B 2.69", "N 2.16, B 2.39, B 2.41"], "heights_over_the_clean_slab's_highest_atom_but_H_ang": [2.34, 2.02, 2.34, 2.13], "largest_move_of_a_slab_atom_but_H_ang": 0.17, "bader_charge_e": 0.18, "atoms'_Hirshfeld_moments_muB": [1.7, 1.2, 1.7, 1.2], "moment_of_the_cell_muB": 6.0, "highest_filled_and_lowest_empty_level_on_the_mesh_from_the_vacuum_eV": [-4.36, -3.29], "binding_within_the_cluster_lifted_off_and_frozen_eV": 8.27, "binding_of_that_frozen_cluster_to_the_slab_eV": 2.15, "distance_to_its_periodic_image_ang": 9.0, "atoms_from_its_middle_ang": ["Rh -0.65 -1.12 0.13", "Rh -1.90 1.09 -0.19", "Rh 0.65 1.12 0.13", "Rh 1.89 -1.09 -0.08"], "nearest_slab_atoms_ang": ["N 2.14 -1.22 -2.22", "N -1.63 0.96 -2.37", "N -0.39 -1.22 -2.19", "N 0.87 0.96 -2.19", "B 0.88 -1.95 -2.07", "B 2.14 0.23 -2.07", "B -2.89 0.22 -2.22", "B -1.62 2.41 -2.23", "B -0.38 0.23 -2.19", "B -1.64 -1.95 -2.20", "B 0.88 2.42 -2.21", "B 3.40 -1.95 -2.19", "N -4.14 0.96 -2.22", "N -2.88 3.12 -2.22", "N -2.88 -1.22 -2.26", "N 0.87 -3.39 -2.16", "N 3.39 0.96 -2.16", "N -0.37 3.13 -2.27", "B -4.13 2.40 -2.22", "N -1.63 -3.39 -2.19"]}, "heaped": {"shape": "three-dimensional", "raised_atoms": 1, "distances_between_neighbours_ang": [2.42, 2.43, 2.44, 2.5, 2.51, 2.52], "each_atom's_nearest_in_the_slab_ang": ["N 2.20", "N 2.20", "N 2.21", "B 4.30"], "heights_over_the_clean_slab's_highest_atom_but_H_ang": [2.24, 2.24, 2.27, 4.2], "largest_move_of_a_slab_atom_but_H_ang": 0.15, "bader_charge_e": 0.15, "atoms'_Hirshfeld_moments_muB": [0.4, 0.4, 0.5, 0.7], "moment_of_the_cell_muB": 2.0, "highest_filled_and_lowest_empty_level_on_the_mesh_from_the_vacuum_eV": [-4.39, -3.75], "binding_within_the_cluster_lifted_off_and_frozen_eV": 9.23, "binding_of_that_frozen_cluster_to_the_slab_eV": 1.98, "distance_to_its_periodic_image_ang": 10.0, "atoms_from_its_middle_ang": ["Rh -1.25 -0.73 -0.49", "Rh 1.25 -0.73 -0.50", "Rh 0.00 1.46 -0.47", "Rh 0.00 0.00 1.46"], "nearest_slab_atoms_ang": ["N -1.26 -0.74 -2.70", "N 1.27 -0.74 -2.70", "N 0.00 1.45 -2.68", "B 1.27 0.73 -2.59", "B -1.27 0.73 -2.59", "B 0.00 -1.47 -2.59", "B -2.52 -1.46 -2.70", "B 2.52 -1.46 -2.71", "B 0.00 2.90 -2.69", "N -3.76 -0.73 -2.73", "N -2.50 -2.90 -2.73", "N 1.26 3.61 -2.72", "N 2.50 -2.90 -2.73", "N 3.76 -0.73 -2.73", "N -1.25 3.61 -2.72", "N -2.51 1.45 -2.73", "N 2.52 1.45 -2.73", "N 0.00 -2.91 -2.74"]}}, "states_in_HSE06+D3(BJ)": {"flat": {"moment_of_the_cell_muB": 6.0, "highest_filled_and_lowest_empty_level_on_the_mesh_from_the_vacuum_eV": [-4.83, -2.71]}, "heaped": {"moment_of_the_cell_muB": 0.0, "highest_filled_and_lowest_empty_level_on_the_mesh_from_the_vacuum_eV": [-4.97, -3.04]}, "clean slab": {"band_edges_from_the_vacuum_on_a_3x3_mesh_through_Gamma_eV": [-6.57, -0.9]}, "D3's_part_of_heaped_less_flat_which_can_jump_with_coordination_eV": 0.16}, "lone_adatom": {"binding_against_the_free_atom_eV": {"r²SCAN+rVV10": 1.0, "PBEsol": 1.7, "rev-vdW-DF2": 1.36, "HSE06+D3(BJ)": 0.89}, "in_r²SCAN+rVV10": {"each_atom's_nearest_in_the_slab_ang": ["N 2.12, B 2.28, B 2.29"], "heights_over_the_clean_slab's_highest_atom_but_H_ang": [2.01], "largest_move_of_a_slab_atom_but_H_ang": 0.11, "bader_charge_e": 0.12, "atoms'_Hirshfeld_moments_muB": [0.9], "moment_of_the_cell_muB": 1.0, "highest_filled_and_lowest_empty_level_on_the_mesh_from_the_vacuum_eV": [-4.09, -2.95]}}, "free_atom's_unpaired_electrons": {"r²SCAN+rVV10": 3.0, "PBEsol": 3.0, "rev-vdW-DF2": 3.0, "HSE06+D3(BJ)": 3.0}, "bulk_metal_cohesive_energy_eV": {"r²SCAN+rVV10": 5.79, "PBEsol": 6.67, "rev-vdW-DF2": 6.11}, "clean_slab_in_r²SCAN+rVV10": {"band_edges_from_the_vacuum_on_a_3x3_mesh_through_Gamma_eV": [-6.04, -0.84]}, "other_runs": "Those of the lone adatom, the clean slab and the other references are in this pair's record of two atoms, and each smaller cluster's in its own.", "run_times": ["relaxations with a learned potential, and not DFT, 5 runs (54 atoms): 1 to 21 s each on one shared H100.", "search for a cluster's structures on the learned potential PET-MAD-S v1.6.0 (54 atoms): 327 s on 8 vCPUs (AMD EPYC).", "search for a cluster's structures on the learned potential PET-OMat-S v1.0.0 (54 atoms): 213 s on 8 vCPUs (AMD EPYC).", "r²SCAN+rVV10 points of a first look at a cluster, in the DFT code, 12 runs (54 atoms): 58 to 411 s each on 8 vCPUs (AMD EPYC, AMD EPYC 9755, Intel Xeon).", "r²SCAN+rVV10 points of a first look at a cluster (first steps chosen on PET-MAD-S v1.6.0, corrected to them), in the DFT code, 5 runs (54 atoms): 77 to 191 s each on 8 vCPUs (AMD EPYC, Intel Xeon).", "r²SCAN+rVV10 points of a first look at a cluster (first steps chosen on PET-OMat-S v1.0.0, corrected to them), in the DFT code, 3 runs (54 atoms): 101 to 141 s each on 8 vCPUs (AMD EPYC, Intel Xeon).", "r²SCAN+rVV10 points that relax a cluster (first steps chosen on PET-MAD-S v1.6.0, corrected to them), in the DFT code, 2 runs (54 atoms): 60 to 296 s each on 8 vCPUs (AMD EPYC).", "r²SCAN+rVV10 points that relax a cluster (first steps chosen on PET-OMat-S v1.0.0, corrected to them), in the DFT code, 2 runs (54 atoms): 58 to 60 s each on 8 vCPUs (AMD EPYC, Intel Xeon).", "r²SCAN+rVV10 points that relax a cluster, in the DFT code, 4 runs (54 atoms): 50 to 79 s each on 8 vCPUs (AMD EPYC, Intel Xeon).", "r²SCAN+rVV10 points that relax a cluster, with the search for lower states (first steps chosen on PET-OMat-S v1.0.0, corrected to them), in the DFT code, 2 runs (54 atoms): 348 to 795 s each on 16 vCPUs (AMD EPYC, Intel Xeon).", "r²SCAN+rVV10 points that relax a cluster, with the search for lower states, in the DFT code, 2 runs (54 atoms): 459 to 687 s each on 16 vCPUs (AMD EPYC, Intel Xeon).", "PBEsol points that relax a cluster, with the search for lower states (first steps chosen on PET-OMat-S v1.0.0, corrected to them), in the DFT code, 2 runs (54 atoms): 99 to 268 s each on 16 vCPUs (AMD EPYC, Intel Xeon).", "rev-vdW-DF2 points that relax a cluster, with the search for lower states (first steps chosen on PET-OMat-S v1.0.0, corrected to them), in the DFT code, 2 runs (54 atoms): 283 to 347 s each on 16 vCPUs (AMD EPYC 9755, Intel Xeon).", "HSE06+D3(BJ) single point of a cluster on its slab, with the search for lower states, in the DFT code, 2 runs (54 atoms): 2,304 to 6,234 s each on 32 vCPUs (AMD EPYC, Intel Xeon).", "r²SCAN+rVV10 single points of a cluster lifted off its slab, with the search for lower states, in the DFT code, 2 runs (4 atoms): 290 to 1,195 s each on 8 vCPUs (AMD EPYC, Intel Xeon)."]}